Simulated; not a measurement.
{"material": "perovskite SrTiO₃ with 4 Ca for Sr and 4 Hf for Ti in 8 formula units, with its cations in a quasi-random order, stress-free", "wanted": "its energy against competing phases", "series": ["perovskite SrTiO₃ with 4 M for Sr and 4 Hf for Ti in 8 formula units, with its cations in a quasi-random order, stress-free: M changes", "perovskite SrTiO₃ with 4 Ca for Sr and 4 M for Ti in 8 formula units, with its cations in a quasi-random order, stress-free: M changes", "perovskite SrTiO₃ with 4 Ca for Sr in 8 formula units, made neutral, with its cations in a quasi-random order, stress-free: what makes it neutral changes", "perovskite SrTiO₃ with n times 1 Ca for Sr and 1 Hf for Ti, with its cations in a quasi-random order, stress-free: the share changes", "perovskite ATiO₃ with 4 Ca for A and 4 Hf for Ti in 8 formula units, with its cations in a quasi-random order, stress-free: A changes"], "method": "Plane-wave PAW DFT in VASP 6.6.1 (a patched build, r10), at 0 K and without spin, in a neutral periodic cell, Sr₄Ca₄Ti₄Hf₄O₂₄. It has a cutoff of 600 eV, mostly the GW potentials, a correction for Pulay stress, and 8 k-points, moved a quarter of a step off Γ. Its cations' order is the one in that cell whose pair correlations are nearest to a random alloy's. The learned potential PET-MAD searched for distortions from 34 shaken starts, and PBEsol relaxed its lowest 3 minima and went on from the lowest. As the cell repeats, its added Ca and Hf atoms form an endless network of sites under 4 Å apart. Each functional relaxed the atoms and the lattice itself, and went on downhill wherever a vibration at Γ was unstable, alone or with a strain, whose stiffness was taken from the learned potential. So only distortions with this cell's period were tried. Each other phase has its own search and relaxations, in a cell and on a k-mesh of its own. HSE06's energies are for the r²SCAN+rVV10 structures, as PBEsol's on a fine k-mesh plus the hybrid's change from it on a coarse one.", "definitions": "A formula unit is that of the undoped host, SrTiO₃, with its share of any added or missing atoms. Energies have no zero-point or thermal part, and no surfaces. A cell's framework is the bonds of the cations on Ti's sites, up to 1.3 times each one's mean length. The cell counts as its phase while it keeps most of the ideal framework's bonds, gains few others, and keeps roughly its shape, so it may be tilted, distorted, or rebuilt around a dopant. Coordinations are Hoppe's effective ones. Other compounds of these elements, which weren't tried, may lie lower.", "known_errors": ["These energies have no check against measurements for such oxides.", "In four cases, finer k-meshes moved these energies by up to 1.5 meV per formula unit (6% of that difference), and HSE06's by up to 4 meV (1% of that one).", "A doped cell is one arrangement, and not an average over them. So the arrangement, and the cell's shape, can decide the sign of a change, and of a trend with the share.", "The learned potential slightly favours polar forms. Of the first 135 cells that were searched again from another seed, two ended lower, by 1 and 4 meV per formula unit. "], "a_formula_unit_could_split_into": {"perovskite SrTiO₃": 0.5, "perovskite CaHfO₃": 0.5}, "its energy over the compounds into which it could split, in meV per formula unit": {"r²SCAN+rVV10": 145.0, "PBEsol": 135.1, "LDA": 150.0, "HSE06": 137.4, "methods_agree_on_the_sign": "yes"}, "each_phase_in_r²SCAN+rVV10": {"perovskite": {"space_group": "P1", "a_b_c_A": [3.947, 3.953, 3.944], "volume_per_formula_unit_A3": 61.53, "mean_bond_A_and_coordination": {"Sr": [2.654, 8.8], "Ca": [2.519, 7.5], "Ti": [1.953, 5.6], "Hf": [2.064, 6.0]}, "framework's_bonds": {"ideal": 48, "lost": 0, "new": 0}, "largest_shift_from_an_ideal_site_A": 0.64, "HSE06_gap_eV": 4.24}, "perovskite SrTiO₃": {"space_group": "Cc", "a_b_c_A": [3.899, 3.899, 3.894], "volume_per_formula_unit_A3": 59.2, "mean_bond_A_and_coordination": {"Sr": [2.743, 11.7], "Ti": [1.949, 5.9]}, "framework's_bonds": {"ideal": 24, "lost": 0, "new": 0}, "largest_shift_from_an_ideal_site_A": 0.13, "HSE06_gap_eV": 3.49}, "perovskite CaHfO₃": {"space_group": "Pnma", "a_b_c_A": [3.98, 3.98, 3.971], "volume_per_formula_unit_A3": 62.87, "mean_bond_A_and_coordination": {"Ca": [2.443, 6.4], "Hf": [2.079, 6.0]}, "framework's_bonds": {"ideal": 24, "lost": 0, "new": 0}, "largest_shift_from_an_ideal_site_A": 0.62, "HSE06_gap_eV": 6.17}}, "run_times": ["a search with the learned potential PET-MAD, 3 runs (20 to 40 atoms): 56 to 306 s each on 16 vCPUs (AMD EPYC, Intel Xeon).", "PBEsol relaxation in VASP, 4 runs (40 atoms): 259 to 559 s each on 32 vCPUs (AMD EPYC, Intel Xeon).", "PBEsol forces on displaced atoms in VASP, 13 runs (40 atoms): 1,429 to 2,601 s each on 32 vCPUs (AMD EPYC, Intel Xeon).", "r²SCAN+rVV10 relaxation in VASP, 2 runs (40 atoms): 681 to 1,783 s each on 32 vCPUs (Intel Xeon).", "PBEsol permittivity and Born charges by perturbation theory in VASP, 2 runs (40 atoms): 1,164 to 1,203 s each on 32 vCPUs (AMD EPYC).", "r²SCAN+rVV10 forces on displaced atoms in VASP, 8 runs (40 atoms): 667 to 1,542 s each on 32 vCPUs (AMD EPYC, Intel Xeon).", "r²SCAN+rVV10 relaxation under constant forces in VASP, 4 runs (40 atoms): 697 to 1,422 s each on 32 vCPUs (AMD EPYC, Intel Xeon).", "r²SCAN+rVV10 levels on a fine mesh in VASP (40 atoms): 941 s on 32 vCPUs (AMD EPYC).", "PBEsol relaxation under constant forces in VASP, 2 runs (40 atoms): 380 to 733 s each on 32 vCPUs (AMD EPYC, Intel Xeon).", "PBEsol levels on a fine mesh in VASP, 2 runs (40 atoms): 623 to 770 s each on 32 vCPUs (AMD EPYC).", "LDA relaxation in VASP (40 atoms): 659 s on 32 vCPUs (AMD EPYC).", "LDA forces on displaced atoms in VASP, 7 runs (40 atoms): 168 to 1,250 s each on 32 vCPUs (AMD EPYC, Intel Xeon).", "LDA permittivity and Born charges by perturbation theory in VASP (40 atoms): 857 s on 32 vCPUs (AMD EPYC).", "LDA relaxation under constant forces in VASP, 2 runs (40 atoms): 461 to 604 s each on 32 vCPUs (AMD EPYC, Intel Xeon).", "LDA levels on a fine mesh in VASP (40 atoms): 614 s on 32 vCPUs (AMD EPYC).", "HSE06 single point in VASP, 3 runs (20 to 40 atoms): 371 to 1,398 s each on 32 vCPUs (AMD EPYC).", "dielectric-dependent hybrid single point in VASP (40 atoms): 1,330 s on 32 vCPUs (AMD EPYC).", "PBEsol relaxation in VASP, 4 runs (20 atoms): 111 to 316 s each on 16 vCPUs (AMD EPYC).", "PBEsol forces on displaced atoms in VASP, 4 runs (20 atoms): 459 to 1,289 s each on 16 vCPUs (AMD EPYC, Intel Xeon).", "r²SCAN+rVV10 relaxation in VASP, 3 runs (20 atoms): 293 to 1,237 s each on 16 vCPUs (AMD EPYC).", "PBEsol permittivity and Born charges by perturbation theory in VASP, 2 runs (20 atoms): 519 to 1,308 s each on 16 vCPUs (AMD EPYC).", "r²SCAN+rVV10 forces on displaced atoms in VASP, 5 runs (20 atoms): 593 to 840 s each on 16 vCPUs (AMD EPYC).", "LDA relaxation in VASP, 2 runs (20 atoms): 231 to 856 s each on 16 vCPUs (AMD EPYC).", "LDA forces on displaced atoms in VASP, 4 runs (20 atoms): 135 to 367 s each on 16 vCPUs (AMD EPYC).", "PBEsol levels on a fine mesh in VASP, 2 runs (20 atoms): 176 to 204 s each on 16 vCPUs (AMD EPYC)."]}